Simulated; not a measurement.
{"series": "Adsorption of N on bixbyite Y₂O₃(111)", "what_changes": "how the surface is ended", "about": "These values are gathered from the members' own records, and the series may have further members that aren't given here. A pair of members is compared in the methods that have both. The methods disagree on it if two put it in opposite orders, each by more than any stated margin, and it's otherwise too close to tell if one is within that margin. Signs are counted likewise. A percentage is null where the mean size is within the margin. Agreement between methods doesn't show that they're right.", "quantities": [{"quantity": "adsorption energy, in eV", "methods_and_checks": ["Plane-wave PAW DFT, with one adsorbate in a periodic slab's cell. A learned potential proposed the poses, r²SCAN+rVV10 relaxed the best, and the other functionals took its lowest structure, which they relaxed again on metals and left as it was elsewhere, so another form may be lower in them. Each value is for the lowest structure found in which the adsorbate stays whole, counted from the clean slab and the free adsorbate, and is negative for binding. A member that reacted in every start, or in effect in its lowest structure, is missing. Reactions weren't searched for and no barrier was calculated, so a member with no remark on a lower product may be only metastable too. Members can also differ in their cell, as each one's coverage shows, and unlike surfaces in their slab's thickness and in how fully they're ended."], "members": [{"member": "bare bixbyite Y₂O₃(111)", "note": "0.5 per nm²; N bonded to the surface's Y at 2.35 Å; its class is unchecked against measurements", "r²SCAN+rVV10": -1.94, "rev-vdW-DF2": -2.21, "RPBE-D3": -1.99, "HSE06-D3": -2.0, "ωB97M-V": -1.83}, {"member": "fluorinated bixbyite Y₂O₃(111), with 3.1 bridging F per nm²", "note": "0.5 per nm²; N bonded to the surface's Y at 2.29 Å, with 1 Y–O bond of the slab opened; its class is unchecked against measurements", "r²SCAN+rVV10": -1.87, "rev-vdW-DF2": -2.18, "RPBE-D3": -1.9, "HSE06-D3": -1.9, "ωB97M-V": -1.75}, {"member": "fluorinated bixbyite Y₂O₃(111), with 9.3 F per nm²", "note": "0.5 per nm²; N bonded to the surface's Y at 2.24 Å, with 1 Y–O bond of the slab opened; its class is unchecked against measurements", "r²SCAN+rVV10": -1.58, "rev-vdW-DF2": -1.9, "RPBE-D3": -1.61, "HSE06-D3": -1.6, "ωB97M-V": -1.47}, {"member": "hydroxylated bixbyite Y₂O₃(111), with 3.1 bridging OH per nm²", "note": "0.5 per nm²; N bonded to the surface's Y at 2.35 Å, with 1 Y–O bond of the slab opened, reaching below the outermost atoms; its class is unchecked against measurements", "r²SCAN+rVV10": -1.97, "rev-vdW-DF2": -2.24, "RPBE-D3": -1.95, "HSE06-D3": -2.06, "ωB97M-V": -1.85}], "agreement": {"margin": 0.05, "all methods": {"on_each_member's_sign": {"agree": 4, "disagree": 0}, "on_each_pair's_order": {"agree": 3, "disagree": 0, "too_close_to_tell": 3}}, "rev-vdW-DF2 against r²SCAN+rVV10": {"on_each_member's_sign": {"agree": 4, "disagree": 0}, "on_each_pair's_order": {"agree": 4, "disagree": 0, "too_close_to_tell": 2}, "mean_difference": -0.293, "mean_absolute_difference_as_percent_of_the_mean_size": 15.9, "mean_absolute_difference_in_changes_between_members_as_percent_of_their_mean_size": 15.3}, "RPBE-D3 against r²SCAN+rVV10": {"on_each_member's_sign": {"agree": 4, "disagree": 0}, "on_each_pair's_order": {"agree": 4, "disagree": 0, "too_close_to_tell": 2}, "mean_difference": -0.0225, "mean_absolute_difference_as_percent_of_the_mean_size": 1.8, "mean_absolute_difference_in_changes_between_members_as_percent_of_their_mean_size": 16.9}, "HSE06-D3 against r²SCAN+rVV10": {"on_each_member's_sign": {"agree": 4, "disagree": 0}, "on_each_pair's_order": {"agree": 5, "disagree": 0, "too_close_to_tell": 1}, "mean_difference": -0.05, "mean_absolute_difference_as_percent_of_the_mean_size": 2.7, "mean_absolute_difference_in_changes_between_members_as_percent_of_their_mean_size": 19.4}, "ωB97M-V against r²SCAN+rVV10": {"on_each_member's_sign": {"agree": 4, "disagree": 0}, "on_each_pair's_order": {"agree": 5, "disagree": 0, "too_close_to_tell": 1}, "mean_difference": 0.115, "mean_absolute_difference_as_percent_of_the_mean_size": 6.2, "mean_absolute_difference_in_changes_between_members_as_percent_of_their_mean_size": 3.2}}}]}